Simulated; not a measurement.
{"formula": "W3IrB3", "space_group": "Cmcm", "property": "plasma frequency and Fermi velocity", "method": {"name": "r²SCAN", "program": "The DFT code and BoltzTraP2 26.3.1", "known_error": "In our tests on 28 metals, its plasma frequencies missed the measured ones by 13% in the median and were mostly too high, most of all in the magnets Fe and FeSn, at 1.7 and 2.6 times the measured."}, "notes": ["BoltzTraP2 interpolated the bands from 4250 irreducible k-points. The sums over the Fermi surface are at 300 K, without spin–orbit coupling. The plasma frequency is Drude's, unscreened. All electrons are taken to have one mean free path λ, which isn't calculated. Correlations that make electrons heavier are left out."], "structure": {"cell": {"a": 3.209, "b": 8.648, "c": 11.154}, "sites": [["W", "4c", 0, 0.0006, 0.25], ["W", "8f", 0, 0.2845, 0.6154], ["Ir", "4a", 0, 0, 0], ["B", "4c", 0, 0.2927, 0.25], ["B", "8f", 0, 0.4085, 0.1119]], "relaxed_in": "r²SCAN", "starting_structure": "a guess, made by putting other elements into another crystal's structure, and relaxing or resizing it with learned potentials"}, "values": {"plasma_frequency_eV": 4.0, "rms_fermi_velocity_1e5_m_per_s": 3.78, "resistivity_times_mean_free_path_1e-16_ohm_m2": 12.8, "lowest_plasma_frequency_eV": 3.61, "highest_plasma_frequency_eV": 4.61, "resistivity_times_mean_free_path_along_best_axis_1e-16_ohm_m2": 10.1, "resistivity_times_mean_free_path_along_worst_axis_1e-16_ohm_m2": 14.9}, "ground_state": {"method": "r²SCAN", "program": "dft", "energy_above_hull_meV_per_atom": 55, "magnetic_order": "none"}, "notes_on_the_results": {"notes": ["The plasma frequency is 4.61 eV along c, 3.70 along a and 3.61 along b, with a root mean square of 4.00. On their own k-mesh, these sums have 0.47 states per eV and atom at the Fermi level.", "The resistivity times λ is 10.1 × 10⁻¹⁶ Ω m² along c, 14.7 along a and 14.9 along b, with a harmonic mean of 12.8."]}, "run_times": {"this_property": ["r²SCAN single point with band energies, 12 runs (14 atoms, 288 k-points): from 7 s (bands at 96 k-points) to 35 s (bands at 1,416 k-points) on 16 vCPUs (AMD EPYC), summing to 4.1 min.", "BoltzTraP2, band interpolation and Boltzmann transport, 4 runs (14 atoms, 9 bands): from 5 s (96 irreducible k-points) to 22 s (1,571 irreducible k-points) on 4 vCPUs (AMD EPYC), summing to 43 s.", "BoltzTraP2, band interpolation and Boltzmann transport (14 atoms, 9 bands, 4,250 irreducible k-points): 1.8 min on 32 vCPUs (AMD EPYC).", "Together these used 2.1 vCPU-hours."]}}